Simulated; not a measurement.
{"material": "amorphous Si₆₅Ta₂₆Al₉ oxynitride with 11% N", "family": "silicate, aluminate and oxynitride glasses", "design": {"Al": 9, "Mg": 0, "Sr": 0, "La": 0, "Y": 0, "Sc": 0, "Ta": 26, "Ti": 0, "nitrogen": 11}, "nominal_atomic_percent": {"Si": 21.84, "Ta": 8.74, "Al": 3.02, "O": 59.1, "N": 7.3}, "method": "One small cell of this glass, which a learned potential quenched from the melt. r²SCAN in the DFT code relaxed the atoms without spin, in a cell whose volume the potential had set, and HSE06 was run on the result. A gap lies between a cell's highest filled and lowest empty levels at Γ, so tail and defect states count. The formation energy is from the elements' crystals and O₂ and N₂ molecules, with no correction. The quench is many orders of magnitude faster than any real melt's, and the glass has no hydrogen or pores, so a deposited film may be denser or lighter. This composition may crystallise, unmix or lose nitrogen when it is really melted.", "check_against_measurements": "None of these values has been checked against measurements.", "atoms_in_the_cell": {"Al": 3, "N": 6, "O": 47, "Si": 17, "Ta": 7}, "shows_crystalline_order": false, "formation_energy_ev_per_atom": -2.68, "r2scan_gap_ev": 3.062, "hse06_gap_ev": 3.971, "relaxation": {"converged": true, "steps": 11, "energy_change_ev": -0.326, "largest_force_left_ev_per_angstrom": 0.068}, "structure_from_the_learned_potential": {"cubic_cell_side_angstrom": 10.629, "positions_angstrom": {"Al": [[8.754, 10.024, 3.267], [9.942, 10.074, 6.057], [3.314, 10.014, 1.755]], "N": [[9.729, 5.733, 4.158], [5.813, 1.395, 5.615], [5.645, 2.355, 2.452], [10.22, 9.142, 10.531], [2.164, 7.652, 4.101], [2.144, 0.13, 3.098]], "O": [[9.261, 8.992, 4.736], [4.315, 4.054, 0.714], [3.671, 10.102, 6.03], [5.378, 6.393, 1.373], [7.963, 10.049, 9.564], [0.149, 6.721, 6.138], [7.628, 10.167, 6.953], [0.922, 9.475, 5.482], [1.373, 2.29, 7.342], [8.759, 6.838, 0.603], [7.681, 7.801, 8.085], [6.693, 8.175, 2.944], [1.1, 2.533, 9.988], [7.094, 0.028, 3.642], [3.029, 5.639, 2.403], [0.739, 6.792, 0.478], [8.383, 9.748, 1.599], [3.126, 5.376, 5.158], [1.667, 8.212, 9.148], [2.593, 8.596, 1.052], [0.775, 2.363, 2.083], [7.324, 5.493, 9.058], [3.297, 1.546, 8.979], [5.887, 9.046, 5.297], [8.468, 5.625, 6.69], [4.889, 6.638, 3.907], [4.072, 0.066, 0.379], [9.897, 9.274, 7.819], [4.271, 3.842, 7.448], [10.049, 0.533, 3.377], [4.444, 9.598, 3.159], [9.376, 1.224, 0.267], [10.253, 8.015, 2.522], [5.917, 6.188, 6.892], [9.352, 4.286, 1.769], [10.36, 3.892, 6.151], [3.226, 6.335, 10.464], [1.107, 2.123, 4.676], [7.329, 5.623, 2.904], [5.724, 3.976, 4.832], [9.905, 1.157, 6.274], [5.272, 0.014, 8.486], [1.045, 0.169, 8.863], [9.576, 4.057, 9.927], [8.212, 3.321, 3.932], [5.58, 1.997, 10.275], [6.911, 3.945, 0.659]], "Si": [[10.112, 7.728, 0.916], [7.35, 6.282, 7.637], [9.841, 5.39, 5.847], [0.853, 1.255, 3.304], [0.477, 9.325, 9.083], [3.98, 5.577, 1.061], [4.562, 0.863, 9.711], [2.12, 7.519, 10.605], [3.249, 6.347, 3.856], [8.197, 9.307, 8.167], [1.733, 1.65, 8.759], [5.569, 3.005, 0.918], [5.99, 9.432, 3.734], [8.676, 4.731, 3.241], [6.112, 6.677, 2.801], [8.941, 10.257, 0.22], [0.333, 2.37, 6.097]], "Ta": [[6.492, 2.36, 4.078], [8.212, 5.091, 0.04], [4.726, 4.864, 6.122], [10.342, 2.786, 0.577], [0.09, 7.582, 4.371], [5.619, 10.484, 6.583], [2.61, 9.561, 4.592]]}}, "structure_relaxed_by_dft": {"cubic_cell_side_angstrom": 10.629, "positions_angstrom": {"Al": [[8.719, 10.032, 3.239], [9.713, 10.118, 6.088], [3.329, 10.009, 1.794]], "N": [[9.739, 5.712, 4.159], [5.805, 1.348, 5.63], [5.614, 2.321, 2.481], [10.286, 9.143, 10.562], [2.151, 7.707, 4.123], [2.101, 0.121, 3.096]], "O": [[9.231, 8.977, 4.685], [4.276, 4.055, 0.777], [3.656, 10.152, 6.039], [5.38, 6.4, 1.403], [8.008, 10.022, 9.55], [0.138, 6.722, 6.108], [7.87, 10.126, 6.872], [0.823, 9.533, 5.467], [1.433, 2.272, 7.309], [8.811, 6.824, 0.539], [7.69, 7.788, 8.061], [6.665, 8.2, 2.964], [1.047, 2.543, 9.945], [7.083, 0.052, 3.622], [3.013, 5.72, 2.396], [0.794, 6.775, 0.427], [8.37, 9.722, 1.576], [3.064, 5.373, 5.138], [1.757, 8.246, 9.161], [2.635, 8.569, 1.09], [0.725, 2.346, 2.071], [7.316, 5.497, 9.048], [3.305, 1.596, 9.041], [5.916, 9.06, 5.333], [8.476, 5.598, 6.689], [4.884, 6.62, 3.946], [4.077, 0.08, 0.415], [9.975, 9.217, 7.863], [4.275, 3.787, 7.288], [9.991, 0.561, 3.367], [4.424, 9.618, 3.228], [9.379, 1.201, 0.296], [10.29, 7.914, 2.504], [5.914, 6.173, 6.884], [9.335, 4.305, 1.727], [10.397, 3.894, 6.18], [3.276, 6.336, 10.441], [1.092, 2.117, 4.669], [7.336, 5.655, 2.932], [5.736, 3.928, 4.813], [9.899, 1.194, 6.284], [5.292, 0.05, 8.524], [1.081, 0.179, 8.879], [9.469, 4.009, 9.902], [8.216, 3.327, 3.883], [5.585, 2.024, 10.311], [6.864, 3.974, 0.706]], "Si": [[10.164, 7.679, 0.892], [7.337, 6.268, 7.615], [9.849, 5.37, 5.847], [0.818, 1.251, 3.31], [0.545, 9.321, 9.105], [3.981, 5.603, 1.077], [4.58, 0.878, 9.749], [2.182, 7.526, 10.607], [3.229, 6.371, 3.87], [8.282, 9.264, 8.158], [1.757, 1.655, 8.746], [5.535, 3.02, 0.956], [5.973, 9.451, 3.767], [8.686, 4.742, 3.207], [6.098, 6.694, 2.832], [8.97, 10.214, 0.216], [0.349, 2.368, 6.099]], "Ta": [[6.52, 2.336, 4.065], [8.172, 5.085, 0.025], [4.723, 4.887, 6.048], [10.328, 2.766, 0.558], [0.074, 7.598, 4.376], [5.554, 10.491, 6.585], [2.523, 9.611, 4.643]]}}, "run_times": ["a learned potential's quench at 7 K/ps in LAMMPS, 4 melts to a run, 4 runs (399 atoms): 3,049 to 4,676 s each on 4 vCPUs (Intel Xeon).", "a learned potential's quench of 6 small cells in LAMMPS (80 atoms): 223 s on 4 vCPUs (Intel Xeon).", "r²SCAN relaxation, 6 runs (78 to 83 atoms): 26 to 113 s each on 16 vCPUs (AMD EPYC, Intel Xeon).", "r²SCAN single point, 6 runs (78 to 83 atoms): 5 to 20 s each on 16 vCPUs (AMD EPYC, Intel Xeon).", "HSE06 single point, 6 runs (78 to 83 atoms): 13 to 28 s each on 16 vCPUs (AMD EPYC)."]}